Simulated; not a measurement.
{"formula": "PmSCl", "space_group": "P2_1/c", "property": "orbital make-up of the electronic states", "method": {"name": "r²SCAN+rVV10, with Löwdin's projections of the states", "program": "our DFT code", "known_error": "In our tests on 61 crystals, our DFT code and VASP agreed within 0.05 eV on a centre and 1 point on a share nine times in ten, but another choice of orbitals often changes a share by 10 to 60% of itself, and typically moves a centre by 0.1 eV, or by 0.3 for an early metal's d and 0.7 for a metal's p."}, "notes": ["Our DFT code projects the states on free atoms' orbitals, made orthogonal by Löwdin's method, and our own script averages over energy, so counts and shares are approximate.", "A shell's centre is the mean energy of the middle 80% of its filled states, over all its element's atoms, and its marks are the means around their 10% and 90% points. Its count includes its share of the bonds, so a formally empty shell has one too.", "Energies are from the valence-band top, and states are counted down to −17 eV. A shell may have gaps between its marks, so its centre is a mean and needn't be a level. Weight in a distant band can pull a mark far out, and the centre too.", "The shares of the highest filled and the lowest empty state are means over any states that are degenerate with them. Those within 0.3 eV can differ, since a flatter band nearby can outweigh that state.", "The rest of the states lies in shells that aren't named, such as most elements' outer s, or in no orbital, as between the atoms. Most metals' empty p shells aren't projected on, so their neighbours' counts and shares take in part of that weight.", "The d shell of Pm is wide enough to take in part of the neighbours' states, so its weight in the filled states can be too high.", "The remaining notes are on the crystal's structure and ground state.", "Pm is calculated as trivalent, with its 4f electrons held in the core, so their moment and levels are left out. Its PAW file is pslibrary's, regenerated with an added f projector that was set by agreement with VASP.", "The gap in r²SCAN+rVV10 is usually too narrow, but the 4f levels that are left out, above all Pr's and Tb's, can really lie inside a wide gap, and make the real one narrower still."], "values": {"filled_shells": {"Pm 5d": {"electrons_per_atom": 1.7, "centre_eV": null, "lower_mark_eV": null, "upper_mark_eV": -0.9}, "S 3p": {"electrons_per_atom": 4.7, "centre_eV": -1.46, "lower_mark_eV": -2.9, "upper_mark_eV": -0.4}, "Cl 3p": {"electrons_per_atom": 5.4, "centre_eV": -3.04, "lower_mark_eV": -4.0, "upper_mark_eV": -1.8}}, "shares_within_0.3_eV_of_the_valence_band_top_percent": {"S 3p": 85, "Pm 5d": 9, "Cl 3p": 3, "the rest": 2}, "shares_within_0.3_eV_of_the_conduction_band_bottom_percent": {"Pm 5d": 85, "S 3p": 5, "Cl 3p": 3, "the rest": 7}, "shares_of_the_highest_filled_state_percent": {"S 3p": 87, "Pm 5d": 9, "Cl 3p": 2, "the rest": 2}, "shares_of_the_lowest_empty_state_percent": {"Pm 5d": 87, "S 3p": 5, "the rest": 8}}, "structure": {"cell": {"a": 6.762, "b": 6.857, "c": 6.926, "beta": 100.65}, "sites": [["Pm", "4e", 0.1898, 0.0439, 0.2921], ["S", "4e", 0.0635, 0.7426, 0.5116], ["Cl", "4e", 0.4334, 0.1557, 0.6708]], "relaxed_in": "r²SCAN+rVV10", "starting_structure": "a guess, made by putting other elements into another crystal's structure, and relaxing or resizing it with learned potentials"}, "ground_state": {"method": "r²SCAN+rVV10", "program": "our DFT code", "energy_above_hull_meV_per_atom": 7, "magnetic_order_without_4f_moments": "none"}, "notes_on_the_results": {"notes": ["Part of Pm 5d lies far down, among the s bands, which pull its lower mark down to −11.8 eV, and can pull its centre too, which comes out at −3.31 eV, so neither is given as a value."]}, "run_times": {"this_property": ["Our DFT code, r²SCAN+rVV10 single point with density of states (12 atoms, 4×4×4 k-mesh, 576-point k-mesh for the density of states): 57 s on 16 vCPUs (Intel Xeon)."]}}